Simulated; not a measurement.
{"material": "Cmcm Sr₃Sn₂O₇(100) on F-43m AlAs(100)", "family": "junctions of semiconductors and insulators", "design": {"substrate": "AlAs", "film": "Sr3Sn2O7", "fit": 1}, "method": "One abrupt interface between two stoichiometric slabs in vacuum, at 0 K, with the film strained to the substrate. Indices are on the axes of each space group's standard setting. Each crystal was relaxed beforehand in r²SCAN+rVV10 in VASP. The learned potential PET-MAD ranked its faces and endings, and with D3 chose the arrangement, and but for magnetic metals and some other magnets set the film's thinning and inner displacements and each slab's far face, which DFT holds as they are. r²SCAN+rVV10 in our DFT code (PAW, 480 eV, dipole correction) relaxed up to 6 Å on each side of the interface, and the same atoms of each slab alone, for up to three pairs of endings. The values are those of the pair with the highest work of separation less the cost of its two cuts, which is the potential's less what the bare slabs gain in DFT. Band edges are those of the unstrained bulk crystals in HSE06, plus any spin–orbit shift from r²SCAN in VASP, lined up by the atoms' potentials in each slab's middle, and followed to the interface along any field there.", "check_against_measurements": {"summary": "The valence offsets were compared with published measurements on 103 pairs, whatever face was measured, and the conduction offsets on 40, many of them derived from measured gaps. They were 0.91 and 0.93 eV off (root mean square). Half of the valence offsets were within 0.38 eV, but 19 missed by over 1 eV, and the worst by 3.9 eV. Sorted afterwards, those with a face that is said to be made neutral by a partly filled plane, or with a warning of a field, did no better than predicting no change, and those with a gap of over 6 eV were about 1.2 eV off. The work and the dipole are unchecked. About a fifth of the library was added after this comparison: most of its magnets, ordered alloys and semimetals, every crystal of over 24 atoms, and those with Pr, Nd or a noble gas.", "properties": {"valence offset": {"bar": "missed, with a mean error in a change of 0.92 eV, against a bar of 0.35 and 1.76 for predicting no change", "least_change_taken_as_resolved": "0.95 eV"}, "conduction offset": {"bar": "missed, with a mean error in a change of 0.70 eV, against a bar of 0.35 and 1.42 for predicting no change", "least_change_taken_as_resolved": "0.95 eV"}}}, "known_limit": "Our DFT code often warns that a k-mesh, which is shifted off Γ, lacks the crystal's symmetry. For 107 bulk crystals with that warning, the HSE06 gaps were within 0.1 eV of VASP's. Its effect on the slabs is untested.", "warnings": ["Nothing tests how far the two crystals would react in time, or whether this interface could be grown. Other faces, endings or oxygen contents can give very different values."], "caution": "Some of these results are doubtful; see the notes after them.", "substrate": {"formula": "AlAs", "space_group": "F-43m", "lattice_lengths_A": [5.667, 5.667, 5.667], "face": "(100)", "cells_in_the_ending": 2, "outer_planes_before_relaxing": "Al, As₂ at 1.4 Å, Al₂ at 2.8 Å", "on_the_relaxed_bare_face": "each element's outermost atom lies at a depth of 0.0 Å for As and 0.1 Å for Al", "hse06_gap_eV": 1.98, "r2scan_rvv10_gap_without_spin_orbit_coupling_eV": 1.76, "spin_orbit_coupling_included": true, "bare_ionisation_energy_eV": 5.73, "bare_electron_affinity_eV": 3.75}, "film": {"formula": "Sr3Sn2O7", "space_group": "Cmcm", "lattice_lengths_A": [20.533, 5.791, 5.709], "face": "(100)", "cells_in_the_ending": 1, "outer_planes_before_relaxing": "Sr₂O₂, Sn₂O₂ at 1.9 Å, O₂ at 2.3 Å", "on_the_relaxed_bare_face": "each element's outermost atom lies at a depth of 0.0 Å for O, 0.2 Å for Sr and 2.0 Å for Sn", "note": "The lattice lengths are the unstrained crystal's, and the bare levels the strained film's.", "hse06_gap_eV": 4.13, "r2scan_rvv10_gap_without_spin_orbit_coupling_eV": 3.16, "spin_orbit_coupling_included": true, "bare_ionisation_energy_eV": 5.21, "bare_electron_affinity_eV": 1.08}, "fit": "1 cell of Sr₃Sn₂O₇(100) on 2 of AlAs(100), with [010] along [001], in 32.1 Å² and 76 atoms; the film is strained by −0.7% and −2.1% in the plane and +1.4% along its normal", "values": {"valence_offset_eV": -3.04, "conduction_offset_eV": -0.89, "work_of_separation_J_per_m2": 1.47, "shortest_distance_across_A": 1.78, "interface_dipole_eV": -3.56, "alignment": "staggered (type II), with the lower conduction edge in Sr₃Sn₂O₇ and the higher valence edge in AlAs"}, "standard_errors": {}, "definitions": {"valence_offset_eV": "The film's valence edge less the substrate's.", "conduction_offset_eV": "The film's conduction edge less the substrate's.", "work_of_separation_J_per_m2": "The energy to part the interface into two relaxed slabs, with the film still strained.", "shortest_distance_across_A": "The shortest distance between an atom of the substrate and one of the film.", "interface_dipole_eV": "How far joining raises the film's levels against the substrate's, from where a common vacuum level puts them."}, "search": ["the learned potential PET-MAD, with D3's dispersion, relaxed 32 placings of 2 pairs of endings, and has a work of separation of 1.59 J/m² for this one", "AlAs(100) is made neutral by a partly filled outer plane, and ends, before relaxing and in 2 cells of its face, in Al, As₂ at 1.4 Å, Al₂ at 2.8 Å", "Sr₃Sn₂O₇ ends, before relaxing and in one cell of its face, in Sr₂O₂, Sn₂O₂ at 1.9 Å, O₂ at 2.3 Å"], "other_endings": ["in the same DFT with AlAs ending in As, Al₂ at 1.4 Å, As₂ at 2.8 Å, which ranks 0.97 J/m² behind: valence offset −3.47 eV, conduction offset −1.32 eV, dipole −4.92 eV and work of separation 0.81 J/m², with a bare ionisation energy of 6.66 eV for AlAs and O–Al nearest across (its joined cell's furthest atom, of As, moved 1.03 Å; less sure, for a field in a slab, states deep in a bare slab's gap and the start of a reaction or of mixing)"], "bonding": "shortest distance across 1.78 Å (O–Al, the film's atom first); contacts within 1.17 times their covalent radii and 0.7 Å of both atoms' shortest: O–Al 3.1 per nm² at 1.78 Å, Sr–As 12.5 per nm² at 3.23–3.67 Å", "structure": {"cell_A": [[4.007, 4.007, 0.0], [-4.007, 4.007, 0.0], [0.0, 0.0, 51.84]], "symbols": "Al As As Al Al As As Al Al As As Al Al As As Al Al As As Al Al As As Al Al As As Al O O Sr Sr O O Sn Sn O O Sr Sr O O O O Sn Sn O O Sr Sr O O O O Sr Sr O O Sn Sn O O Sr Sr O O O O Sn Sn O O Sr Sr O O", "substrate_atoms": 28, "positions_from_the_learned_potential_A": [[-2.0, 6.01, 6.92], [-2.0, 3.73, 6.74], [2.0, 4.29, 6.74], [0.0, 8.01, 8.21], [-0.0, 4.0, 8.21], [-0.02, 6.01, 9.66], [0.01, 2.0, 9.66], [-2.0, 6.01, 11.08], [2.0, 6.01, 11.08], [-2.0, 4.01, 12.49], [2.0, 4.01, 12.49], [-0.0, 0.0, 13.91], [0.0, 4.01, 13.91], [-0.0, 6.01, 15.33], [0.0, 2.0, 15.33], [-2.0, 6.01, 16.74], [-2.0, 2.0, 16.74], [-2.0, 4.01, 18.16], [2.0, 4.01, 18.16], [-0.0, 0.01, 19.59], [0.0, 4.0, 19.58], [-0.01, 6.01, 20.96], [0.0, 2.01, 21.0], [-1.98, 6.0, 22.42], [1.97, 6.0, 22.4], [-2.21, 3.98, 23.86], [2.24, 4.01, 23.83], [0.02, 3.8, 24.65], [2.18, 5.63, 45.1], [-2.24, 5.18, 45.1], [-0.08, 3.36, 44.91], [0.03, 7.46, 44.91], [1.97, 3.4, 43.34], [-0.03, 5.41, 43.32], [1.97, 5.4, 43.08], [-2.02, 5.41, 43.08], [-0.02, 1.4, 42.77], [-2.02, 3.4, 42.75], [-0.0, 7.44, 41.03], [-0.05, 3.38, 41.03], [-1.77, 5.68, 41.04], [1.72, 5.14, 41.04], [-0.02, 1.4, 39.3], [-2.03, 3.4, 39.31], [-2.02, 5.41, 39.01], [1.98, 5.4, 39.01], [1.99, 3.4, 38.75], [-0.02, 5.4, 38.76], [0.01, 7.43, 37.14], [-0.05, 3.38, 37.14], [-2.23, 5.2, 36.96], [2.18, 5.61, 36.95], [0.17, 3.61, 34.73], [-0.22, 7.2, 34.73], [1.95, 5.38, 34.55], [-2.0, 5.43, 34.55], [-0.02, 1.4, 32.94], [-2.03, 3.4, 32.93], [-0.03, 3.4, 32.68], [-0.02, 7.41, 32.68], [1.98, 3.41, 32.39], [-0.02, 5.41, 32.38], [-1.97, 5.39, 30.66], [2.02, 5.35, 30.69], [0.16, 7.72, 30.62], [-0.31, 3.18, 30.65], [1.94, 3.09, 28.82], [0.34, 5.41, 28.87], [-0.04, 7.45, 28.59], [-0.05, 3.45, 28.64], [-0.35, 1.47, 28.29], [-2.01, 3.81, 28.36], [-2.11, 5.62, 26.66], [1.86, 5.67, 26.63], [-0.17, 7.08, 26.64], [0.11, 3.58, 26.39]], "relaxed_positions_A": [[-2.0, 6.01, 6.92], [-2.0, 3.73, 6.74], [2.0, 4.29, 6.74], [0.0, 8.01, 8.21], [-0.0, 4.0, 8.21], [-0.02, 6.01, 9.66], [0.01, 2.0, 9.66], [-2.0, 6.01, 11.08], [2.0, 6.01, 11.08], [-2.0, 4.01, 12.49], [2.0, 4.01, 12.49], [0.0, 0.0, 13.91], [0.0, 4.01, 13.91], [0.0, 6.01, 15.33], [0.0, 2.0, 15.33], [-2.0, 6.01, 16.74], [-2.0, 2.0, 16.74], [-2.0, 4.01, 18.16], [2.0, 4.01, 18.16], [-0.0, 0.01, 19.58], [0.0, 3.99, 19.58], [-0.01, 6.01, 20.97], [0.01, 2.0, 21.01], [-1.98, 5.99, 22.42], [1.98, 5.98, 22.4], [-2.2, 3.97, 23.88], [2.23, 4.0, 23.86], [0.02, 3.8, 24.67], [2.19, 5.65, 45.1], [-2.23, 5.2, 45.1], [-0.08, 3.38, 44.91], [0.03, 7.48, 44.91], [1.97, 3.42, 43.35], [-0.02, 5.43, 43.33], [1.98, 5.42, 43.08], [-2.02, 5.43, 43.08], [-0.02, 1.42, 42.77], [-2.02, 3.42, 42.76], [-0.0, 7.46, 41.04], [-0.04, 3.4, 41.04], [-1.77, 5.7, 41.04], [1.72, 5.16, 41.04], [-0.02, 1.42, 39.31], [-2.03, 3.42, 39.31], [-2.02, 5.43, 39.01], [1.98, 5.42, 39.01], [1.99, 3.43, 38.75], [-0.02, 5.43, 38.76], [0.01, 7.45, 37.15], [-0.05, 3.4, 37.15], [-2.23, 5.22, 36.96], [2.18, 5.64, 36.96], [0.18, 3.63, 34.74], [-0.22, 7.22, 34.74], [1.96, 5.4, 34.55], [-2.0, 5.45, 34.55], [-0.02, 1.42, 32.95], [-2.02, 3.42, 32.93], [-0.02, 3.42, 32.69], [-0.02, 7.44, 32.69], [1.98, 3.43, 32.39], [-0.02, 5.43, 32.38], [-1.97, 5.41, 30.65], [2.02, 5.37, 30.67], [0.16, 7.74, 30.63], [-0.3, 3.2, 30.66], [1.94, 3.14, 28.84], [0.32, 5.44, 28.9], [-0.04, 7.48, 28.6], [-0.05, 3.47, 28.64], [-0.37, 1.49, 28.33], [-2.02, 3.86, 28.4], [-2.11, 5.64, 26.64], [1.86, 5.71, 26.61], [-0.16, 7.09, 26.67], [0.09, 3.6, 26.43]], "largest_force_eV_per_A": 0.065}, "notes_on_the_results": {"warnings": ["AlAs's bare levels, and so the dipole, are those of its partly filled plane, and may be far from a real surface's. So may the line-up, where the crystals hardly bond.", "Alone, the slab of AlAs has rearranged, moving an atom of Al by 1.4 Å. Its bare levels are that slab's, and the work is measured against it."]}, "run_times": ["structure search with the learned potential PET-MAD and D3 (76 atoms): 170 s on 16 vCPUs (Intel Xeon).", "r²SCAN+rVV10 potentials and edges of a bulk crystal in our DFT code, 2 runs (2 to 24 atoms): 4 to 11 s each on 16 vCPUs (AMD EPYC).", "HSE06 band edges of a bulk crystal in our DFT code (2 atoms): 6 s on 16 vCPUs (AMD EPYC).", "HSE06 band edges of a bulk crystal in our DFT code (24 atoms): 8 s on 60 vCPUs (AMD EPYC).", "r²SCAN+rVV10 relaxation of a slab in our DFT code, 5 runs (28 to 76 atoms): 32 to 438 s each on 16 vCPUs (AMD EPYC, Intel Xeon).", "r²SCAN+rVV10 single point of a slab in our DFT code, 5 runs (28 to 76 atoms): 28 to 99 s each on 16 vCPUs (Intel Xeon)."]}